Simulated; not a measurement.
{"series": "Ordered monolayers: R–OH → RO* + ½ H₂; bare W(110); 4.04 molecules per nm²", "what_changes": "the tail", "about": "These values are gathered from the members' own records, and the series may have further members that aren't given here. A pair of members is compared in the methods that have both. The methods disagree on it if two put it in opposite orders, each by more than any stated margin, and it's otherwise too close to tell if one is within that margin. Signs are counted likewise. A percentage is null where the mean size is within the margin. Agreement between methods doesn't show that they're right.", "quantities": [{"quantity": "the energy of the equation, per molecule, in eV", "methods_and_checks": ["Plane-wave PAW DFT in VASP 6.6.1, at 0 K with no vibrations. rev-vdW-DF2 relaxed the structures, and r²SCAN+rVV10, optB88-vdW and BEEF-vdW are single points on those. These calculations missed our marks against measured monolayers, as their changes of work function are off by 69 to 87%, mostly too negative, and their energies are unchecked. A second, harder search of 55 random layers found a packing over 0.1 eV lower for 3 of them, by up to 0.3 eV (16%). It moved their changes of work function, which depend strongly on the packing, by about 0.14 eV (12%) on average, and by up to 1.6 eV."], "members": [{"member": "R = butyl", "rev-vdW-DF2": -1.85, "r²SCAN+rVV10": -1.94, "optB88-vdW": -1.98, "BEEF-vdW": -1.49}, {"member": "R = phenyl", "note": "A ring has leant over, and binds the metal through its own carbons, so its values are unlike an upright layer's, which in BEEF-vdW is often the lower.", "rev-vdW-DF2": -2.24, "r²SCAN+rVV10": -2.43, "optB88-vdW": -2.21, "BEEF-vdW": -1.58}, {"member": "R = octyl", "rev-vdW-DF2": -2.16, "r²SCAN+rVV10": -2.26, "optB88-vdW": -2.43, "BEEF-vdW": -1.74}, {"member": "R = dodecyl", "rev-vdW-DF2": -2.49, "r²SCAN+rVV10": -2.59, "optB88-vdW": -2.91, "BEEF-vdW": -2.0}, {"member": "R = octadecyl", "rev-vdW-DF2": -3.01, "r²SCAN+rVV10": -3.13, "optB88-vdW": -3.64, "BEEF-vdW": -2.31}], "agreement": {"margin": 0.1, "all methods": {"on_each_member's_sign": {"agree": 5, "disagree": 0}, "on_each_pair's_order": {"agree": 8, "disagree": 1, "too_close_to_tell": 1}}, "r²SCAN+rVV10 against rev-vdW-DF2": {"on_each_member's_sign": {"agree": 5, "disagree": 0}, "on_each_pair's_order": {"agree": 9, "disagree": 0, "too_close_to_tell": 1}, "mean_difference": -0.12, "mean_absolute_difference_as_percent_of_the_mean_size": 5.1, "mean_absolute_difference_in_changes_between_members_as_percent_of_their_mean_size": 8.3}, "optB88-vdW against rev-vdW-DF2": {"on_each_member's_sign": {"agree": 5, "disagree": 0}, "on_each_pair's_order": {"agree": 9, "disagree": 0, "too_close_to_tell": 1}, "mean_difference": -0.284, "mean_absolute_difference_as_percent_of_the_mean_size": 12.6, "mean_absolute_difference_in_changes_between_members_as_percent_of_their_mean_size": 60.8}, "BEEF-vdW against rev-vdW-DF2": {"on_each_member's_sign": {"agree": 5, "disagree": 0}, "on_each_pair's_order": {"agree": 8, "disagree": 0, "too_close_to_tell": 2}, "mean_difference": 0.526, "mean_absolute_difference_as_percent_of_the_mean_size": 22.4, "mean_absolute_difference_in_changes_between_members_as_percent_of_their_mean_size": 34.7}}}, {"quantity": "the change of work function, in eV", "methods_and_checks": ["Plane-wave PAW DFT in VASP 6.6.1, at 0 K with no vibrations. rev-vdW-DF2 relaxed the structures, and r²SCAN+rVV10, optB88-vdW and BEEF-vdW are single points on those. These calculations missed our marks against measured monolayers, as their changes of work function are off by 69 to 87%, mostly too negative, and their energies are unchecked. A second, harder search of 55 random layers found a packing over 0.1 eV lower for 3 of them, by up to 0.3 eV (16%). It moved their changes of work function, which depend strongly on the packing, by about 0.14 eV (12%) on average, and by up to 1.6 eV."], "members": [{"member": "R = butyl", "rev-vdW-DF2": -2.2, "r²SCAN+rVV10": -2.31, "optB88-vdW": -2.17, "BEEF-vdW": -2.13}, {"member": "R = phenyl", "note": "A ring has leant over, and binds the metal through its own carbons, so its values are unlike an upright layer's, which in BEEF-vdW is often the lower.", "rev-vdW-DF2": -1.22, "r²SCAN+rVV10": -1.3, "optB88-vdW": -1.17, "BEEF-vdW": -1.08}, {"member": "R = octyl", "rev-vdW-DF2": -2.22, "r²SCAN+rVV10": -2.33, "optB88-vdW": -2.2, "BEEF-vdW": -2.16}, {"member": "R = dodecyl", "rev-vdW-DF2": -2.31, "r²SCAN+rVV10": -2.44, "optB88-vdW": -2.28, "BEEF-vdW": -2.25}, {"member": "R = octadecyl", "rev-vdW-DF2": -2.16, "r²SCAN+rVV10": -2.27, "optB88-vdW": -2.14, "BEEF-vdW": -2.1}], "agreement": {"margin": 0.3, "all methods": {"on_each_member's_sign": {"agree": 5, "disagree": 0}, "on_each_pair's_order": {"agree": 4, "disagree": 0, "too_close_to_tell": 6}}, "r²SCAN+rVV10 against rev-vdW-DF2": {"on_each_member's_sign": {"agree": 5, "disagree": 0}, "on_each_pair's_order": {"agree": 4, "disagree": 0, "too_close_to_tell": 6}, "mean_difference": -0.108, "mean_absolute_difference_as_percent_of_the_mean_size": 5.3, "mean_absolute_difference_in_changes_between_members_as_percent_of_their_mean_size": 4.5}, "optB88-vdW against rev-vdW-DF2": {"on_each_member's_sign": {"agree": 5, "disagree": 0}, "on_each_pair's_order": {"agree": 4, "disagree": 0, "too_close_to_tell": 6}, "mean_difference": 0.03, "mean_absolute_difference_as_percent_of_the_mean_size": 1.5, "mean_absolute_difference_in_changes_between_members_as_percent_of_their_mean_size": 3.1}, "BEEF-vdW against rev-vdW-DF2": {"on_each_member's_sign": {"agree": 5, "disagree": 0}, "on_each_pair's_order": {"agree": 4, "disagree": 0, "too_close_to_tell": 6}, "mean_difference": 0.078, "mean_absolute_difference_as_percent_of_the_mean_size": 3.9, "mean_absolute_difference_in_changes_between_members_as_percent_of_their_mean_size": 7.6}}}]}